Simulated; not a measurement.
{"material": "R-3m LaCuO₂(01-12) on I-42m Cu₂CdGeSe₄(001)", "family": "junctions of semiconductors and insulators", "design": {"substrate": "Cu2CdGeSe4", "film": "LaCuO2", "fit": 1}, "method": "One abrupt interface between two stoichiometric slabs in vacuum, at 0 K, with the film strained to the substrate. Indices are on the axes of each space group's standard setting. Each crystal was relaxed beforehand in r²SCAN+rVV10 in VASP. The learned potential PET-MAD ranked its faces and endings, and with D3 chose the arrangement, and but for magnetic metals and some other magnets set the film's thinning and inner displacements and each slab's far face, which DFT holds as they are. r²SCAN+rVV10 in our DFT code (PAW, 480 eV, dipole correction) relaxed up to 6 Å on each side of the interface, and the same atoms of each slab alone, for up to three pairs of endings. The values are those of the pair with the highest work of separation less the cost of its two cuts, which is the potential's less what the bare slabs gain in DFT. Band edges are those of the unstrained bulk crystals in HSE06, plus any spin–orbit shift from r²SCAN in VASP, lined up by the atoms' potentials in each slab's middle, and followed to the interface along any field there.", "check_against_measurements": {"summary": "The valence offsets were compared with published measurements on 103 pairs, whatever face was measured, and the conduction offsets on 40, many of them derived from measured gaps. They were 0.91 and 0.93 eV off (root mean square). Half of the valence offsets were within 0.38 eV, but 19 missed by over 1 eV, and the worst by 3.9 eV. Sorted afterwards, those with a face that is said to be made neutral by a partly filled plane, or with a warning of a field, did no better than predicting no change, and those with a gap of over 6 eV were about 1.2 eV off. The work and the dipole are unchecked. About a fifth of the library was added after this comparison: most of its magnets, ordered alloys and semimetals, every crystal of over 24 atoms, and those with Pr, Nd or a noble gas.", "properties": {"valence offset": {"bar": "missed, with a mean error in a change of 0.92 eV, against a bar of 0.35 and 1.76 for predicting no change", "least_change_taken_as_resolved": "0.95 eV"}, "conduction offset": {"bar": "missed, with a mean error in a change of 0.70 eV, against a bar of 0.35 and 1.42 for predicting no change", "least_change_taken_as_resolved": "0.95 eV"}}}, "warnings": ["Nothing tests how far the two crystals would react in time, or whether this interface could be grown. Other faces, endings or oxygen contents can give very different values."], "caution": "Some of these results are doubtful; see the notes after them.", "substrate": {"formula": "Cu2CdGeSe4", "space_group": "I-42m", "lattice_lengths_A": [5.754, 5.754, 11.037], "face": "(001)", "cells_in_the_ending": 1, "outer_planes_before_relaxing": "Cu, Se₂ at 1.3 Å, CdGe at 2.8 Å (the cut goes through a plane of Cu₂, and leaves it partly filled, with Cu)", "on_the_relaxed_bare_face": "each element's outermost atom lies at a depth of 0.0 Å for Cu, 0.1 Å for Se, 1.5 Å for Cd and 1.6 Å for Ge", "hse06_gap_eV": 0.83, "r2scan_rvv10_gap_without_spin_orbit_coupling_eV": 0.17, "spin_orbit_coupling_included": true, "bare_ionisation_energy_eV": 5.3, "bare_electron_affinity_eV": 4.47}, "film": {"formula": "LaCuO2", "space_group": "R-3m", "lattice_lengths_A": [3.832, 3.832, 16.906], "face": "(01-12)", "cells_in_the_ending": 1, "outer_planes_before_relaxing": "O, LaCu at 0.7 Å, O at 1.3 Å", "on_the_relaxed_bare_face": "each element's outermost atom lies at a depth of 0.0 Å for O, 0.6 Å for La and 0.7 Å for Cu", "note": "The lattice lengths are the unstrained crystal's, and the bare levels the strained film's.", "hse06_gap_eV": 3.82, "r2scan_rvv10_gap_without_spin_orbit_coupling_eV": 2.72, "spin_orbit_coupling_included": true, "bare_ionisation_energy_eV": 5.57, "bare_electron_affinity_eV": 1.75}, "fit": "3 cells of LaCuO₂(01-12) on 2 of Cu₂CdGeSe₄(001), with [01-1-1] along [100], in 66.2 Å² and 136 atoms; the film is strained by +0.1% and −5.0% in the plane and +3.1% along its normal", "values": {"valence_offset_eV": -1.16, "conduction_offset_eV": 1.83, "work_of_separation_J_per_m2": 0.72, "shortest_distance_across_A": 1.98, "interface_dipole_eV": -0.89, "alignment": "straddling (type I), with the lower conduction edge in Cu₂CdGeSe₄ and the higher valence edge in Cu₂CdGeSe₄"}, "standard_errors": {}, "definitions": {"valence_offset_eV": "The film's valence edge less the substrate's.", "conduction_offset_eV": "The film's conduction edge less the substrate's.", "work_of_separation_J_per_m2": "The energy to part the interface into two relaxed slabs, with the film still strained.", "shortest_distance_across_A": "The shortest distance between an atom of the substrate and one of the film.", "interface_dipole_eV": "How far joining raises the film's levels against the substrate's, from where a common vacuum level puts them."}, "search": ["the learned potential PET-MAD, with D3's dispersion, relaxed 32 placings, and has a work of separation of 0.70 J/m² for this one", "Cu₂CdGeSe₄ ends, before relaxing and in one cell of its face, in Cu, Se₂ at 1.3 Å, CdGe at 2.8 Å (the cut goes through a plane of Cu₂, and leaves it partly filled, with Cu)", "LaCuO₂ ends, before relaxing and in one cell of its face, in O, LaCu at 0.7 Å, O at 1.3 Å"], "other_endings": [], "bonding": "shortest distance across 1.98 Å (O–Cu, the film's atom first); contacts within 1.17 times their covalent radii and 0.7 Å of both atoms' shortest: O–Cu 3.0 per nm² at 1.98–1.99 Å, Cu–Cu 1.5 per nm² at 2.60 Å, La–Se 4.5 per nm² at 3.22–3.43 Å", "structure": {"cell_A": [[5.754, 0.0, 0.0], [0.0, 11.508, 0.0], [0.0, 0.0, 53.76]], "symbols": "Cu Se Se Cd Ge Se Se Cu Cu Se Se Cd Ge Se Se Cu Cu Se Se Cd Ge Se Se Cu Cu Se Se Cd Ge Se Se Cu Cu Se Se Cd Ge Se Se Cu Cu Se Se Cd Ge Se Se Cu Cu Se Se Cd Ge Se Se Cu Cu Se Se Cd Ge Se Se Cu O La Cu O O La Cu O O La Cu O O La Cu O O La Cu O O La Cu O O La Cu O O La Cu O O La Cu O O La Cu O O La Cu O O La Cu O O La Cu O O La Cu O O La Cu O O La Cu O O La Cu O O La Cu O", "substrate_atoms": 64, "positions_from_the_learned_potential_A": [[2.88, 0.01, 7.34], [1.17, 4.33, 7.39], [4.6, 1.44, 7.39], [2.87, 2.88, 8.84], [5.75, 11.51, 8.92], [4.41, 4.42, 10.4], [1.34, 1.33, 10.41], [5.75, 2.88, 11.65], [2.88, 5.75, 11.65], [4.2, 1.55, 12.92], [1.55, 4.2, 12.92], [0.0, 0.0, 14.41], [2.88, 2.88, 14.41], [1.55, 1.55, 15.91], [4.2, 4.2, 15.91], [2.88, 0.0, 17.17], [0.0, 2.88, 17.17], [1.33, 4.43, 18.44], [4.43, 1.33, 18.44], [2.88, 2.88, 19.93], [0.0, 0.0, 19.93], [4.43, 4.43, 21.43], [1.33, 1.33, 21.43], [0.03, 2.91, 22.67], [2.88, 5.75, 22.71], [4.23, 1.56, 23.89], [1.53, 4.22, 23.99], [0.08, 0.1, 25.43], [2.9, 2.85, 25.39], [1.76, 1.47, 26.98], [4.14, 4.22, 26.87], [5.56, 2.51, 27.64], [2.88, 5.77, 7.34], [1.17, 10.08, 7.39], [4.6, 7.19, 7.39], [2.87, 8.63, 8.84], [5.75, 5.75, 8.92], [4.41, 10.18, 10.4], [1.34, 7.08, 10.41], [5.75, 8.63, 11.65], [2.88, 11.51, 11.65], [4.2, 7.3, 12.92], [1.55, 9.96, 12.92], [0.0, 5.75, 14.41], [2.88, 8.63, 14.41], [1.55, 7.3, 15.91], [4.2, 9.96, 15.91], [2.88, 5.75, 17.17], [0.0, 8.63, 17.17], [1.33, 10.18, 18.44], [4.43, 7.08, 18.44], [2.88, 8.63, 19.93], [0.0, 5.75, 19.93], [4.43, 10.18, 21.43], [1.33, 7.08, 21.43], [5.71, 8.6, 22.69], [2.87, 11.5, 22.69], [4.22, 7.28, 24.01], [1.52, 9.95, 23.91], [0.07, 5.8, 25.57], [2.87, 8.68, 25.41], [1.67, 7.36, 27.04], [4.14, 10.1, 26.78], [0.07, 8.74, 27.92], [3.05, 3.52, 46.42], [4.19, 5.44, 45.8], [1.44, 3.53, 45.67], [5.54, 7.36, 45.02], [3.98, 5.44, 43.47], [5.25, 3.53, 42.66], [2.37, 5.45, 42.69], [0.76, 5.44, 41.9], [5.01, 3.52, 40.24], [0.53, 5.45, 39.49], [3.4, 3.53, 39.49], [1.79, 7.38, 38.75], [0.41, 5.44, 37.06], [1.68, 3.53, 36.31], [4.56, 5.45, 36.31], [2.94, 5.46, 35.56], [1.45, 3.53, 33.89], [2.76, 5.46, 33.16], [5.62, 3.54, 33.05], [4.0, 7.35, 32.29], [2.31, 5.44, 30.84], [3.55, 3.56, 29.95], [0.64, 5.45, 30.24], [4.78, 5.48, 29.52], [3.05, 7.36, 46.42], [4.19, 9.28, 45.8], [1.44, 7.37, 45.67], [5.54, 11.2, 45.02], [3.98, 9.28, 43.47], [5.25, 7.36, 42.66], [2.37, 9.28, 42.69], [0.76, 9.28, 41.9], [5.01, 7.35, 40.24], [0.53, 9.28, 39.49], [3.4, 7.36, 39.49], [1.79, 11.21, 38.75], [0.41, 9.27, 37.06], [1.68, 7.37, 36.31], [4.56, 9.28, 36.31], [2.94, 9.3, 35.56], [1.47, 7.4, 33.88], [2.84, 9.3, 33.17], [5.64, 7.38, 33.03], [4.04, 11.24, 32.26], [2.44, 9.35, 30.84], [3.52, 7.33, 29.94], [0.73, 9.31, 30.4], [4.91, 9.21, 29.59], [3.05, 11.2, 46.42], [4.19, 1.61, 45.8], [1.44, 11.2, 45.67], [5.54, 3.53, 45.02], [3.98, 1.61, 43.47], [5.25, 11.2, 42.66], [2.37, 1.61, 42.69], [0.76, 1.61, 41.9], [5.01, 11.19, 40.24], [0.53, 1.61, 39.49], [3.4, 11.2, 39.49], [1.79, 3.54, 38.75], [0.41, 1.6, 37.06], [1.68, 11.2, 36.31], [4.56, 1.61, 36.31], [2.94, 1.62, 35.56], [1.49, 11.19, 33.88], [2.76, 1.62, 33.15], [5.67, 11.2, 33.01], [3.99, 3.53, 32.28], [2.36, 1.58, 30.8], [3.63, 11.22, 29.92], [0.68, 1.62, 30.18], [4.85, 1.64, 29.31]], "relaxed_positions_A": [[2.88, 0.01, 7.34], [1.17, 4.33, 7.39], [4.6, 1.44, 7.39], [2.87, 2.88, 8.84], [5.75, 11.51, 8.92], [4.41, 4.42, 10.4], [1.34, 1.33, 10.41], [5.75, 2.88, 11.65], [2.88, 5.75, 11.65], [4.2, 1.55, 12.92], [1.55, 4.2, 12.92], [0.0, 0.0, 14.41], [2.88, 2.88, 14.41], [1.55, 1.55, 15.91], [4.2, 4.2, 15.91], [2.88, 0.0, 17.17], [0.0, 2.88, 17.17], [1.33, 4.43, 18.44], [4.43, 1.33, 18.44], [2.88, 2.88, 19.93], [0.0, 0.0, 19.93], [4.43, 4.43, 21.43], [1.33, 1.33, 21.43], [0.03, 2.91, 22.67], [2.88, 5.76, 22.7], [4.22, 1.56, 23.88], [1.53, 4.23, 23.98], [0.11, 0.13, 25.4], [2.92, 2.87, 25.39], [1.76, 1.5, 27.0], [4.17, 4.22, 26.88], [5.56, 2.49, 27.68], [2.88, 5.77, 7.34], [1.17, 10.08, 7.39], [4.6, 7.19, 7.39], [2.87, 8.63, 8.84], [5.75, 5.75, 8.92], [4.41, 10.18, 10.4], [1.34, 7.08, 10.41], [5.75, 8.63, 11.65], [2.88, 11.51, 11.65], [4.2, 7.3, 12.92], [1.55, 9.96, 12.92], [0.0, 5.75, 14.41], [2.88, 8.63, 14.41], [1.55, 7.3, 15.91], [4.2, 9.96, 15.91], [2.88, 5.75, 17.17], [0.0, 8.63, 17.17], [1.33, 10.18, 18.44], [4.43, 7.08, 18.44], [2.88, 8.63, 19.93], [0.0, 5.75, 19.93], [4.43, 10.18, 21.43], [1.33, 7.08, 21.43], [5.72, 8.6, 22.68], [2.87, 11.5, 22.68], [4.22, 7.28, 24.0], [1.52, 9.95, 23.9], [0.09, 5.82, 25.57], [2.89, 8.69, 25.41], [1.68, 7.37, 27.06], [4.16, 10.14, 26.76], [0.07, 8.78, 27.88], [3.12, 3.52, 46.47], [4.26, 5.44, 45.85], [1.51, 3.52, 45.72], [5.61, 7.36, 45.06], [4.05, 5.44, 43.51], [5.33, 3.52, 42.71], [2.44, 5.44, 42.73], [0.83, 5.44, 41.94], [5.08, 3.51, 40.28], [0.6, 5.44, 39.54], [3.47, 3.52, 39.53], [1.86, 7.37, 38.79], [0.48, 5.43, 37.1], [1.75, 3.52, 36.35], [4.63, 5.44, 36.35], [3.02, 5.45, 35.61], [1.45, 3.52, 33.92], [2.78, 5.45, 33.19], [5.63, 3.52, 33.08], [4.02, 7.34, 32.31], [2.27, 5.43, 30.86], [3.51, 3.55, 29.96], [0.62, 5.44, 30.21], [4.75, 5.47, 29.52], [3.12, 7.35, 46.47], [4.26, 9.28, 45.85], [1.51, 7.36, 45.72], [5.61, 11.19, 45.06], [4.05, 9.27, 43.51], [5.33, 7.36, 42.71], [2.44, 9.28, 42.73], [0.83, 9.27, 41.94], [5.08, 7.35, 40.28], [0.6, 9.28, 39.54], [3.47, 7.36, 39.53], [1.86, 11.21, 38.79], [0.48, 9.27, 37.1], [1.75, 7.36, 36.35], [4.63, 9.28, 36.35], [3.02, 9.29, 35.61], [1.48, 7.38, 33.91], [2.84, 9.29, 33.19], [5.65, 7.37, 33.07], [4.06, 11.24, 32.28], [2.4, 9.35, 30.87], [3.5, 7.32, 29.97], [0.72, 9.3, 30.34], [4.88, 9.2, 29.57], [3.12, 11.19, 46.47], [4.26, 1.6, 45.85], [1.51, 11.2, 45.72], [5.61, 3.52, 45.06], [4.05, 1.6, 43.51], [5.33, 11.19, 42.71], [2.44, 1.6, 42.73], [0.83, 1.6, 41.94], [5.08, 11.18, 40.28], [0.6, 1.61, 39.54], [3.47, 11.19, 39.53], [1.86, 3.54, 38.79], [0.48, 1.59, 37.1], [1.75, 11.2, 36.35], [4.63, 1.6, 36.35], [3.02, 1.62, 35.61], [1.49, 11.19, 33.92], [2.77, 1.61, 33.17], [5.68, 11.21, 33.06], [4.01, 3.52, 32.29], [2.32, 1.56, 30.82], [3.61, 11.21, 29.95], [0.67, 1.6, 30.15], [4.82, 1.64, 29.32]], "largest_force_eV_per_A": 0.073}, "notes_on_the_results": {"known_limit": "Our DFT code often warns that a k-mesh, which is shifted off Γ, lacks the crystal's symmetry. For 107 bulk crystals with that warning, the HSE06 gaps were within 0.1 eV of VASP's. Its effect on the slabs is untested. ", "warnings": ["Cu₂CdGeSe₄'s bare levels, and so the dipole, are those of its partly filled plane, and may be far from a real surface's. So may the line-up, where the crystals hardly bond.", "In the slab of LaCuO₂, the elements' potentials have shifted from the bulk's by amounts that differ by 0.33 eV, and their mean places its edges."]}, "run_times": ["structure search with the learned potential PET-MAD and D3 (136 atoms): 160 s on 16 vCPUs (AMD EPYC).", "r²SCAN+rVV10 potentials and edges of a bulk crystal in our DFT code, 2 runs (4 to 8 atoms): 9 to 15 s each on 16 vCPUs (AMD EPYC, Intel Xeon).", "HSE06 band edges of a bulk crystal in our DFT code, 2 runs (4 to 8 atoms): 7 to 19 s each on 16 vCPUs (AMD EPYC).", "r²SCAN+rVV10 relaxation of a slab in our DFT code, 3 runs (64 to 136 atoms): 70 to 613 s each on 16 vCPUs (AMD EPYC).", "r²SCAN+rVV10 single point of a slab in our DFT code, 3 runs (64 to 136 atoms): 64 to 338 s each on 16 vCPUs (Intel Xeon)."]}